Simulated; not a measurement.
{"title": "Ordered monolayers of R–SH (R = phenyl) on bare rutile TiO₂(110)", "method": "Plane-wave PAW DFT in VASP 6.6.1, at 0 K with no vibrations. rev-vdW-DF2 relaxed the structures, and r²SCAN+rVV10, optB88-vdW and BEEF-vdW are single points on those. The three vdW-DFs use VASP's recommended PAW datasets at 500 eV, and r²SCAN+rVV10 harder ones at 600 eV. The single points have real-space projectors, a dipole correction and on a metal a finer mesh of k-points than the relaxations. Smearing is Gaussian, of 0.15 eV on a metal and otherwise 0.03, and energies are extrapolated to none. At each density, rigid molecules with extended chains were packed from random starts, the learned potential PET-MAD-S with D3 relaxed and varied the best of those, and DFT relaxed the lowest few. The free molecule is the lowest of up to four conformers, with its chain extended. A second search on the potential began from the lowest arrangements of the heads and their protons that it had found with ethyl tails.", "known_errors": "This kind of calculation missed our marks against measured monolayers, each of which was compared at its measured density, or else at the one with the lowest energy per molecule. For 33 layers the change of work function was off by 0.5 to 0.6 eV (69 to 87%, by the functional), mostly too negative, which is about as poor as guessing one value. Only 8 of those were measured from a clean face, and there rev-vdW-DF2 was off by 0.4 eV (56%). The tilts of 22 were off by 23° (109%), mostly too large. The thicknesses of 13 were off by 18%, and the densities of 18 by 19%, both mostly too small. The energies are unchecked. A second, harder search of 55 random layers found a packing over 0.1 eV lower for 3 of them, by up to 0.3 eV (16%). It moved their changes of work function, which depend strongly on the packing, by about 0.14 eV (12%) on average, and by up to 1.6 eV. Finer k-points moved 16 layers' energies by at most 0.02 eV (0.3% on average). The layer is a perfect crystal with at most three molecules in its cell, on a flat face. So small a cell can space the heads unevenly, which overstates a layer's crowding. A real layer has disordered chains, domains and pinholes, and may rebuild the face, as thiolates do on Cu, Ag and Au by binding adatoms. The search started from the stated form of the head, with acidic protons free to move, so another form may be lower. No barrier to forming the layer, or to its falling apart, was calculated. The energies leave out the entropy that a gas loses on binding, and any solvent, so they don't by themselves say which density forms. ", "face": {"name": "bare rutile TiO₂(110)", "made": "The slab was cut from the bulk crystal, with 3 trilayers, of which the lowest is held. Its back has split water, which stands in for the crystal below. It keeps the lattice constants of r²SCAN+rVV10, and was relaxed again in each layer's own cell.", "caveat": "Binding on this face swings with the number of layers. On the bare slab, split water is bound about 0.1 eV (8%) more strongly than the mean for six and seven layers, and NH₃ within 2% of it. The slab's highest filled level lies in its lower half, about 0.3 eV inside the upper half's gap."}, "molecule": {"formula": "C₆H₆S", "smiles": "Sc1ccccc1", "R": "phenyl"}, "equation": "R–SH → RS* + H*", "notation": "* marks what is on the face, and a negative energy is downhill from the clean face and the gas. The H* is on one of the face's anions. A tilt is from the face's normal, and the thickness runs from the clean face's highest atom to each molecule's highest, both other than H, and is averaged over the cell's molecules. The change of work function is that of the vacuum level over the face, against that under the slab. It leaves out band bending.", "layers": [{"molecules_per_nm²": 5.23, "area_per_molecule_Å²": 19.1, "molecules_in_the_cell": 2, "k_points": "3×3", "energy_of_the_equation_per_molecule_eV": {"rev-vdW-DF2": -0.88, "r²SCAN+rVV10": -0.96, "optB88-vdW": -1.07, "BEEF-vdW": -0.59}, "energy_per_area_in_rev-vdW-DF2_eV_per_nm²": -4.6, "change_of_work_function_eV": {"rev-vdW-DF2": -0.62, "r²SCAN+rVV10": -0.57, "optB88-vdW": -0.63, "BEEF-vdW": -0.56}, "tilt_of_each_tail_degrees": [55, 58], "thickness_Å": 5.6, "each_molecule's_bonds_to_the_face_Å": ["S–Ti 2.44", "none"], "packings_relaxed_with_the_potential": 356, "DFT's_other_packings_above_it_eV_per_molecule": [0.03, 0.38], "notes_on_the_results": {"doubts": ["Not every molecule has a bond to the face, going by distances.", "Protons moved as it relaxed. In each cell the molecules have given 1 to the face, where by the equation they give 2. The values are of the relaxed structure."]}}, {"molecules_per_nm²": 3.49, "area_per_molecule_Å²": 28.7, "molecules_in_the_cell": 2, "k_points": "2×3", "energy_of_the_equation_per_molecule_eV": {"rev-vdW-DF2": -1.05, "r²SCAN+rVV10": -1.16, "optB88-vdW": -1.25, "BEEF-vdW": -0.6}, "energy_per_area_in_rev-vdW-DF2_eV_per_nm²": -3.6, "change_of_work_function_eV": {"rev-vdW-DF2": -1.06, "r²SCAN+rVV10": -1.03, "optB88-vdW": -1.06, "BEEF-vdW": -0.98}, "tilt_of_each_tail_degrees": [53, 44], "thickness_Å": 4.4, "each_molecule's_bonds_to_the_face_Å": ["S–Ti 2.84", "S–Ti 2.46"], "packings_relaxed_with_the_potential": 370, "DFT's_other_packings_above_it_eV_per_molecule": [0.06, 0.08, 0.08], "notes_on_the_results": {"doubts": ["Protons moved as it relaxed. In each cell the molecules have given 1 to the face, where by the equation they give 2. The values are of the relaxed structure."]}}, {"molecules_per_nm²": 2.61, "area_per_molecule_Å²": 38.3, "molecules_in_the_cell": 1, "k_points": "3×3", "energy_of_the_equation_per_molecule_eV": {"rev-vdW-DF2": -1.12, "r²SCAN+rVV10": -1.25, "optB88-vdW": -1.3, "BEEF-vdW": -0.66}, "energy_per_area_in_rev-vdW-DF2_eV_per_nm²": -2.9, "change_of_work_function_eV": {"rev-vdW-DF2": -0.55, "r²SCAN+rVV10": -0.48, "optB88-vdW": -0.56, "BEEF-vdW": -0.48}, "tilt_of_each_tail_degrees": [54], "thickness_Å": 3.7, "each_molecule's_bonds_to_the_face_Å": ["S–Ti 2.44"], "packings_relaxed_with_the_potential": 162, "DFT's_other_packings_above_it_eV_per_molecule": [0.0, 0.01]}], "between_the_densities": {"molecules_per_nm²_with_the_lowest_energy_per_molecule": {"rev-vdW-DF2": 2.61, "r²SCAN+rVV10": 2.61, "optB88-vdW": 2.61, "BEEF-vdW": 2.61}, "one_density_is_within_0.05_eV_of_the_lowest_in_every_method": true, "energy_of_each_added_molecule_eV": {"from 2.61 to 3.49 per nm²": {"rev-vdW-DF2": -0.8, "r²SCAN+rVV10": -0.9, "optB88-vdW": -1.1, "BEEF-vdW": -0.4}, "from 3.49 to 5.23 per nm²": {"rev-vdW-DF2": -0.5, "r²SCAN+rVV10": -0.6, "optB88-vdW": -0.7, "BEEF-vdW": -0.6}}, "note": "An added molecule's energy is a small difference between two layers, which magnifies their errors several times."}, "structure_of_one_layer": {"molecules_per_nm²": 3.49, "cell_Å": [[-8.591, 1.743, 0.0], [1.449, -6.973, 0.0], [0.0, 0.0, 36.0]], "atoms_Å": ["O -8.49 1.58 1.39 held", "H -6.45 -4.73 1.00 held", "O -4.30 0.87 2.00 held", "H -3.32 -5.46 1.43 held", "Ti -4.76 -3.49 3.27 held", "Ti -1.66 -5.23 3.27 held", "O -1.94 0.15 3.27 held", "O -2.82 -3.64 3.27 held", "O -4.30 0.87 4.54 held", "O -8.58 1.73 5.30", "Ti -4.28 0.86 6.62", "Ti -3.52 -2.60 6.65", "O -2.40 -4.21 6.58", "O -0.89 -6.27 6.55", "O -8.57 1.74 7.83", "O -4.28 0.87 8.56", "Ti -8.57 1.74 9.61", "Ti -1.72 -5.27 9.92", "O -1.88 0.15 10.03", "O -2.84 -3.63 10.00", "O -4.26 0.86 11.11", "O -4.66 -3.65 1.39 held", "H -4.07 -2.98 1.00 held", "O -0.47 -4.36 2.00 held", "H -0.94 -3.72 1.43 held", "Ti -2.38 -1.74 3.27 held", "Ti 0.72 -3.49 3.27 held", "O -6.70 -3.33 3.27 held", "O -0.44 -1.90 3.27 held", "O -0.47 -4.36 4.54 held", "O -4.72 -3.48 5.32", "Ti -0.45 -4.38 6.67", "Ti -1.21 -0.92 6.51", "O -0.01 -2.46 6.56", "O -7.09 -2.78 6.55", "O -4.75 -3.51 7.90", "O -0.46 -4.39 8.55", "Ti -4.76 -3.49 9.77", "Ti -7.79 -1.71 9.88", "O -6.72 -3.36 9.87", "O -0.40 -1.87 9.88", "O -0.47 -4.31 11.16", "O -2.28 -1.90 1.39 held", "H -1.69 -1.24 1.00 held", "O -6.68 -0.87 2.00 held", "H -7.15 -0.23 1.43 held", "Ti 0.00 0.00 3.27 held", "Ti -5.49 0.00 3.27 held", "O -4.32 -1.59 3.27 held", "O -5.20 -5.38 3.27 held", "O -6.68 -0.87 4.54 held", "O -2.38 -1.77 5.33", "Ti -6.66 -0.87 6.62", "Ti -5.92 -4.34 6.43", "O -6.22 1.03 6.55", "O -4.72 -1.04 6.57", "O -2.36 -1.74 7.90", "O -6.65 -0.86 8.54", "Ti -2.35 -1.71 9.97", "Ti -5.48 -0.00 10.03", "O -4.30 -1.62 9.96", "O -5.24 -5.37 10.02", "O -6.67 -0.92 11.09", "S -5.36 -3.29 12.55", "C -4.57 -4.47 13.62", "C -4.87 -5.83 13.45", "C -4.30 -6.78 14.30", "C -3.42 -6.38 15.31", "C -3.14 -5.02 15.49", "C -3.72 -4.07 14.65", "H -5.55 -6.15 12.66", "H -4.54 -7.83 14.15", "H -2.95 -7.13 15.95", "H -2.46 -4.70 16.28", "H -3.51 -3.01 14.81", "S -2.19 -2.13 12.39", "C -1.45 -1.01 13.54", "C -0.87 -1.57 14.69", "C -0.37 -0.74 15.70", "C -0.45 0.65 15.56", "C -1.02 1.20 14.41", "C -1.53 0.38 13.41", "H -0.81 -2.65 14.80", "H 0.09 -1.18 16.58", "H -0.04 1.30 16.34", "H -1.07 2.29 14.29", "H -2.00 0.82 12.53", "H -5.86 4.66 12.72", "H -0.92 -3.68 11.80"]}, "run_times": ["rev-vdW-DF2 relaxation of a molecule in VASP, with the learned potential PET-MAD-S choosing the steps (13 atoms): 258 s on 32 vCPUs (AMD EPYC).", "single points of a molecule in VASP, in rev-vdW-DF2, optB88-vdW, BEEF-vdW (13 atoms): 193 s on 32 vCPUs (AMD EPYC).", "single points of a molecule in VASP, in r²SCAN+rVV10 (13 atoms): 223 s on 32 vCPUs (AMD EPYC).", "search over packings with the learned potential PET-MAD-S and D3, 12 runs (60 to 89 atoms): 387 to 877 s each on 32 vCPUs (AMD EPYC, Intel Xeon).", "rev-vdW-DF2 relaxation in VASP, with the learned potential PET-MAD-S choosing the steps, 13 runs (55 to 89 atoms): 401 to 1,923 s each on 32 vCPUs (AMD EPYC, Intel Xeon).", "rev-vdW-DF2 relaxation in VASP, with the learned potential PET-MAD-S choosing the steps, 4 runs (42 atoms): 672 to 1,037 s each on 16 vCPUs (AMD EPYC, Intel Xeon).", "single points in VASP, in rev-vdW-DF2, optB88-vdW, BEEF-vdW, 4 runs (55 to 89 atoms): 375 to 547 s each on 32 vCPUs (AMD EPYC, Intel Xeon).", "single points in VASP, in r²SCAN+rVV10, 6 runs (42 to 89 atoms): 685 to 1,223 s each on 32 vCPUs (AMD EPYC).", "single points in VASP, in rev-vdW-DF2, with spin, 3 runs (55 to 89 atoms): 297 to 344 s each on 32 vCPUs (AMD EPYC).", "single points in VASP, in rev-vdW-DF2, optB88-vdW, BEEF-vdW, 2 runs (42 atoms): 516 to 570 s each on 16 vCPUs (AMD EPYC).", "search over packings with the learned potential PET-MAD-S and D3, 6 runs (51 to 55 atoms): 196 to 460 s each on 16 vCPUs (AMD EPYC, Intel Xeon)."]}